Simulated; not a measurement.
{"formula": "CsNaHgTe2", "space_group": "I-4m2", "property": "orbital make-up of the electronic states", "method": {"name": "r²SCAN+rVV10, with Löwdin's projections of the states", "program": "our DFT code", "known_error": "In our tests on 61 crystals, our DFT code and VASP agreed within 0.05 eV on a centre and 1 point on a share nine times in ten, but another choice of orbitals often changes a share by 10 to 60% of itself, and typically moves a centre by 0.1 eV, or by 0.3 for an early metal's d and 0.7 for a metal's p."}, "notes": ["Our DFT code projects the states on free atoms' orbitals, made orthogonal by Löwdin's method, and our own script averages over energy, so counts and shares are approximate.", "A shell's centre is the mean energy of the middle 80% of its filled states, over all its element's atoms, and its marks are the means around their 10% and 90% points. Its count includes its share of the bonds, so a formally empty shell has one too.", "Energies are from the valence-band top, and states are counted down to −17 eV. A shell may have gaps between its marks, so its centre is a mean and needn't be a level. Weight in a distant band can pull a mark far out, and the centre too.", "The shares of the highest filled and the lowest empty state are means over any states that are degenerate with them. Those within 0.3 eV can differ, since a flatter band nearby can outweigh that state.", "The empty d shell of Cs isn't projected on, so the other atoms' shares take in part of that weight.", "These states are calculated without spin–orbit coupling, which would split Cs 5p, Hg 5d and Te 5p.", "The remaining notes are on the crystal's structure and ground state.", "Without spin–orbit coupling, a narrow gap in r²SCAN+rVV10 of a compound of Sb, Te, Hg or Tl can be too wide as well as too narrow.", "With spin–orbit coupling a gap in r²SCAN+rVV10 is usually too narrow, so it needn't be nearer the real one than the gap without."], "caution": "Some of these results are doubtful; see the notes after them.", "values": {"filled_shells": {"Cs 5p": {"electrons_per_atom": 6.0, "centre_eV": -8.51, "lower_mark_eV": -8.6, "upper_mark_eV": -8.4}, "Hg 5d": {"electrons_per_atom": 10.0, "centre_eV": -6.61, "lower_mark_eV": -6.8, "upper_mark_eV": -6.4}, "Te 5s": {"electrons_per_atom": 1.9, "centre_eV": -10.35, "lower_mark_eV": -10.7, "upper_mark_eV": -7.7}, "Te 5p": {"electrons_per_atom": 5.0, "centre_eV": -1.4, "lower_mark_eV": -3.7, "upper_mark_eV": -0.5}}, "shares_within_0.3_eV_of_the_valence_band_top_percent": {"Te 5p": 94, "Hg 5d": 3, "the rest": 2}, "shares_within_0.3_eV_of_the_conduction_band_bottom_percent": {"Te 5p": 38, "Te 5s": 11, "Hg 5d": 1, "the rest": 50}, "shares_of_the_highest_filled_state_percent": {"Te 5p": 95, "Hg 5d": 4, "the rest": 2}, "shares_of_the_lowest_empty_state_percent": {"Te 5p": 30, "Te 5s": 14, "the rest": 56}}, "structure": {"cell": {"a": 4.761, "c": 15.556}, "sites": [["Cs", "2a", 0, 0, 0], ["Na", "2c", 0, 0.5, 0.25], ["Hg", "2d", 0, 0.5, 0.75], ["Te", "4e", 0, 0, 0.3633]], "relaxed_in": "r²SCAN+rVV10", "starting_structure": "a guess, made by putting other elements into a known structure and scaling its cell"}, "ground_state": {"method": "r²SCAN+rVV10", "program": "our DFT code", "energy_above_hull_meV_per_atom": 0, "magnetic_order": "none"}, "notes_on_the_results": {"notes": ["The highest energy at which Cs 5p holds most of the states is −8.34 eV, and the next band begins 1.50 eV above that.", "The rest of the states lies in shells that aren't named, such as most elements' outer s, or in no orbital, as between the atoms. At the conduction-band bottom it is so large that the named shells are a poor description. Most metals' empty p shells aren't projected on, so their neighbours' counts and shares take in part of that weight."]}, "run_times": {"this_property": ["Our DFT code, r²SCAN+rVV10 single point with density of states (5 atoms, 7×7×7 k-mesh, 12×12×12 k-mesh for the density of states): 24 s on 16 vCPUs (Intel Xeon)."]}}